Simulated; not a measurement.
{"material": "I4/mmm Pt₂Si(112) on I4mm Pb₂ZrTiO₆(100) [perovskite (110)]", "family": "metals on semiconductors and insulators", "design": {"substrate": "Pb2ZrTiO6", "film": "Pt2Si", "fit": 1}, "method": "One abrupt interface between two stoichiometric slabs in vacuum, at 0 K, with the film strained to the substrate. Indices are on the axes of each space group's standard setting. Each crystal was relaxed beforehand in r²SCAN+rVV10 in VASP. The learned potential PET-MAD ranked its faces and endings, and with D3 chose the arrangement, and but for magnetic metals and some other magnets set the film's thinning and inner displacements and each slab's far face, which DFT holds as they are. r²SCAN+rVV10 in our DFT code (PAW, 480 eV, dipole correction) relaxed up to 6 Å on each side of the interface, and the same atoms of each slab alone, for up to three pairs of endings. The values are those of the pair with the highest work of separation less the cost of its two cuts, which is the potential's less what the bare slabs gain in DFT. That pair's bare substrate is then looked up in a table, made once beforehand, of the slabs that this library's calculations relaxed for the same cut of that face. The lowest in the same cell and on the same k-mesh is taken, unless one on another mesh, or in a smaller cell that tiles this one, is clearly lower. Any with more paired anions is passed over. The table's slab is run as it stands, in this cell and on this k-mesh, and here it's 0.27 J/m² lower than the search's own. So the work of separation, the substrate's bare levels and the dipole are that slab's. The bare film is the search's own, and may not be its lowest. The field that carries the joined cell's band edges to the interface is still fitted with the search's own slab. Band edges are those of the unstrained bulk crystals in HSE06, plus any spin–orbit shift, lined up by the atoms' potentials in each slab's middle, and followed to the interface along any field there. The spin–orbit shifts of Pb₂ZrTiO₆ are HSE06's own, on that build. They're how far the whole zone's edges move, against the mean potential, when the coupling is turned on.", "check_against_measurements": {"summary": "The barriers were compared with published measurements on 249 pairs, whatever face was measured and with a pair's two barriers related by its measured gap, and were 0.45 eV off for electrons and 0.53 for holes (root mean square), with the largest misses on wide gaps. Their differences between two substrates under one metal beat predicting none, though for electrons only narrowly without the gaps of over 5 eV, but those between two metals on one substrate didn't: they were 0.44 eV off against 0.38, though 70% of those measured at 0.2 eV or more had the right sign. The works were compared with those of 62 pairs, mostly from liquid drops on ceramics or glass and then raised by 28% (the median by which the solid metals' calculated surface energies exceed their liquids' measured surface tensions), and were 0.76 J/m² too high on average, most of all on nitrides, SiC and diamond, and their differences were worse than predicting none (1.04 against 0.54 J/m²). The dipole is unchecked. Where two metals' barriers were calculated to differ by 0.65 eV or more, the measured difference was typically a third of that, so a ranking of metals is the calculation's, and may not hold in real contacts. The 25 electron barriers that were calculated at 0.6 eV or less, with 1.5 eV or more for holes, were 0.5 eV too low on average. About a fifth of the library was added after this comparison: most of its magnets, ordered alloys and semimetals, every crystal of over 24 atoms, and those with Pr, Nd or a noble gas. Eleven electron barriers with those metals, seven of them Cr's, were then 0.77 eV off, or 0.43 without Cr on BN, which was 2.2 eV too low. Three more were stopped unfinished.", "properties": {"electron barrier": {"bar": "missed, with an error in a change of substrate of 0.63 eV, against a bar of 0.40 and 1.31 for predicting no change", "least_change_taken_as_resolved": "0.65 eV"}, "hole barrier": {"bar": "missed, with an error in a change of substrate of 0.80 eV, against a bar of 0.40 and 1.71 for predicting no change", "least_change_taken_as_resolved": "0.8 eV"}}, "failed": {"a barrier's change between two metals on one substrate": "an error of 0.44 eV, against a bar of 0.40 and 0.38 for predicting no change", "work of separation": "an error in a change of 1.04 J/m², against a bar of 0.45 and 0.54 for predicting no change"}}, "known_limit": "Against measurements of liquid metals on crystals with a gap, this method's works of separation did worse than predicting no change. They are those of ideal, clean faces, and can be many times the measured ones, above all on diamond, SiC and nitrides. Our DFT code often warns that a k-mesh, which is shifted off Γ, lacks the crystal's symmetry. For 107 bulk crystals with that warning, the HSE06 gaps were within 0.1 eV of VASP's. Its effect on the slabs is untested.", "warnings": ["Pb₂ZrTiO₆ is a small ordered cell, which stands for a crystal whose mixed atoms are usually disordered. Its gap and band edges may differ from a random one's by a few tenths of an eV.", "Nothing tests how far the two crystals would react in time, or whether this interface could be grown. Other faces, endings or oxygen contents can give very different values."], "caution": "Some of these results are doubtful; see the notes after them.", "substrate": {"formula": "Pb2ZrTiO6", "space_group": "I4mm", "lattice_lengths_A": [5.683, 5.683, 8.287], "face": "(100)", "cells_in_the_ending": 1, "outer_planes_before_relaxing": "O₂, Pb₂ZrTiO₂ at 1.5 Å, O₄ at 2.9 Å (the cut goes through a plane of O₄, and leaves it partly filled, with O₂)", "on_the_relaxed_bare_face": "each element's outermost atom lies at a depth of 0.0 Å for Pb, 0.5 Å for O, 1.9 Å for Zr and 2.3 Å for Ti", "hse06_gap_eV": 3.11, "r2scan_rvv10_gap_without_spin_orbit_coupling_eV": 2.58, "spin_orbit_coupling_included": true, "bare_ionisation_energy_eV": 5.48, "bare_electron_affinity_eV": 2.36}, "film": {"formula": "Pt2Si", "space_group": "I4/mmm", "lattice_lengths_A": [3.938, 3.938, 5.954], "face": "(112)", "cells_in_the_ending": 1, "outer_planes_before_relaxing": "Pt₂Si, Pt₂Si at 2.0 Å", "on_the_relaxed_bare_face": "each element's outermost atom lies at a depth of 0.0 Å for Si and 0.2 Å for Pt", "note": "The lattice lengths are the unstrained crystal's, and the bare levels the strained film's.", "bare_work_function_eV": 5.33}, "fit": "2 cells of Pt₂Si(112) on 1 of Pb₂ZrTiO₆(100), with [1-10] along [010], in 47.1 Å² and 106 atoms; the film is strained by +2.1% and +1.7% in the plane and −1.8% along its normal", "values": {"electron_barrier_eV": 0.62, "hole_barrier_eV": 2.49, "work_of_separation_J_per_m2": 1.23, "shortest_distance_across_A": 1.65, "interface_dipole_eV": 2.35}, "standard_errors": {}, "definitions": {"electron_barrier_eV": "The substrate's conduction edge less the Fermi level.", "hole_barrier_eV": "The Fermi level less the substrate's valence edge.", "work_of_separation_J_per_m2": "The energy to part the interface into two relaxed slabs, with the film still strained.", "shortest_distance_across_A": "The shortest distance between an atom of the substrate and one of the film.", "interface_dipole_eV": "How far joining raises the film's levels against the substrate's, from where a common vacuum level puts them."}, "search": ["the learned potential PET-MAD, with D3's dispersion, relaxed 32 placings, and has a work of separation of 1.65 J/m² for this one, against its own bare slabs", "Pb₂ZrTiO₆ ends, before relaxing and in one cell of its face, in O₂, Pb₂ZrTiO₂ at 1.5 Å, O₄ at 2.9 Å (the cut goes through a plane of O₄, and leaves it partly filled, with O₂)", "Pt₂Si ends, before relaxing and in one cell of its face, in Pt₂Si, Pt₂Si at 2.0 Å", "Pb₂ZrTiO₆'s indices are on its ordered cell's axes, and its (100) is the (110) face of its parent perovskite"], "other_endings": [], "bonding": "shortest distance across 1.65 Å (Si–O, the film's atom first); contacts within 1.17 times their covalent radii and 0.7 Å of both atoms' shortest: Si–O 4.2 per nm² at 1.65–1.66 Å, Pt–Zr 2.1 per nm² at 2.73 Å, Pt–Pb 6.4 per nm² at 2.95–3.26 Å", "structure": {"cell_A": [[5.683, 0.0, 0.0], [0.0, 8.287, 0.0], [0.0, 0.0, 44.8]], "symbols": "O O Pb Pb Zr Ti O O O O O O Pb Pb Zr Ti O O O O O O Pb Pb Zr Ti O O O O O O Pb Pb Zr Ti O O O O O O Pb Pb Zr Ti O O O O O O Pb Pb Zr Ti O O O O O O Pb Pb Zr Ti O O O O Pt Pt Si Pt Pt Si Pt Pt Si Pt Pt Si Pt Pt Si Pt Pt Si Pt Pt Si Pt Pt Si Pt Pt Si Pt Pt Si Pt Pt Si Pt Pt Si", "substrate_atoms": 70, "positions_from_the_learned_potential_A": [[1.81, 6.65, 6.86], [4.35, 2.4, 6.82], [2.78, 0.2, 7.81], [3.12, 4.22, 7.54], [0.25, 6.49, 7.99], [5.59, 2.33, 8.08], [5.48, 4.53, 7.95], [0.29, 0.46, 8.05], [4.58, 2.46, 9.57], [1.73, 2.71, 8.93], [1.28, 6.54, 9.63], [4.04, 6.8, 9.19], [5.59, 4.3, 10.88], [0.16, 0.11, 10.83], [2.81, 2.4, 10.68], [2.92, 6.5, 10.68], [2.65, 0.43, 10.65], [3.03, 4.66, 10.76], [1.46, 6.78, 12.13], [4.22, 6.78, 12.13], [4.3, 2.64, 12.21], [1.38, 2.64, 12.21], [2.84, 0.07, 13.59], [2.84, 4.21, 13.59], [5.68, 6.49, 13.59], [5.68, 2.36, 13.59], [0.0, 4.54, 13.59], [5.68, 0.53, 13.59], [4.3, 2.64, 14.97], [1.38, 2.64, 14.97], [1.46, 6.78, 15.06], [4.22, 6.78, 15.06], [5.68, 4.21, 16.43], [5.68, 0.07, 16.43], [2.84, 2.35, 16.43], [2.84, 6.51, 16.43], [2.84, 0.39, 16.43], [2.84, 4.67, 16.43], [1.46, 6.78, 17.81], [4.22, 6.78, 17.81], [4.3, 2.64, 17.9], [1.38, 2.64, 17.9], [2.84, 0.07, 19.28], [2.84, 4.21, 19.28], [5.68, 6.49, 19.28], [5.68, 2.36, 19.28], [0.0, 4.54, 19.28], [5.68, 0.53, 19.28], [4.3, 2.64, 20.66], [1.38, 2.64, 20.66], [1.43, 6.74, 20.73], [4.18, 6.73, 20.73], [0.24, 4.39, 21.9], [0.26, 0.13, 22.11], [2.93, 2.37, 22.15], [2.9, 6.48, 22.15], [2.69, 0.41, 22.08], [2.74, 4.64, 22.03], [1.33, 6.63, 23.42], [4.08, 6.65, 23.57], [4.02, 2.52, 23.89], [1.17, 2.63, 23.34], [2.54, 0.28, 25.42], [2.93, 4.37, 25.4], [5.61, 6.43, 24.85], [0.04, 2.38, 24.69], [5.47, 4.44, 25.02], [0.07, 0.53, 24.74], [1.37, 2.4, 26.19], [4.4, 6.91, 26.51], [3.49, 6.56, 37.86], [0.53, 6.57, 37.86], [4.85, 0.35, 37.98], [0.6, 0.34, 35.96], [3.4, 0.34, 35.96], [2.01, 6.55, 36.03], [3.44, 6.53, 34.01], [0.57, 6.53, 34.01], [4.85, 0.32, 34.01], [0.59, 0.33, 32.03], [3.41, 0.28, 32.06], [2.0, 6.53, 32.0], [3.56, 6.49, 30.11], [0.64, 6.64, 30.02], [4.81, 0.31, 29.98], [1.12, 6.89, 27.27], [2.64, 0.43, 28.64], [3.32, 6.59, 27.7], [3.49, 2.42, 37.86], [0.53, 2.42, 37.86], [4.85, 4.49, 37.98], [0.6, 4.49, 35.96], [3.4, 4.48, 35.96], [2.01, 2.41, 36.03], [3.44, 2.39, 34.01], [0.57, 2.39, 34.01], [4.85, 4.46, 34.01], [0.64, 4.45, 32.06], [3.44, 4.47, 32.06], [1.98, 2.38, 32.01], [3.51, 2.39, 30.21], [0.61, 2.23, 29.94], [4.93, 4.4, 30.11], [0.53, 4.46, 28.22], [3.32, 4.31, 28.25], [1.84, 2.48, 27.8]], "relaxed_positions_A": [[1.81, 6.65, 6.86], [4.35, 2.4, 6.82], [2.78, 0.2, 7.81], [3.12, 4.22, 7.54], [0.25, 6.49, 7.99], [5.59, 2.33, 8.08], [5.48, 4.53, 7.95], [0.29, 0.46, 8.05], [4.58, 2.46, 9.57], [1.73, 2.71, 8.93], [1.28, 6.54, 9.63], [4.04, 6.8, 9.19], [5.59, 4.3, 10.88], [0.16, 0.11, 10.83], [2.81, 2.4, 10.68], [2.92, 6.5, 10.68], [2.65, 0.43, 10.65], [3.03, 4.66, 10.76], [1.46, 6.78, 12.13], [4.22, 6.78, 12.13], [4.3, 2.64, 12.21], [1.38, 2.64, 12.21], [2.84, 0.07, 13.59], [2.84, 4.21, 13.59], [5.68, 6.49, 13.59], [5.68, 2.36, 13.59], [0.0, 4.54, 13.59], [5.68, 0.53, 13.59], [4.3, 2.64, 14.97], [1.38, 2.64, 14.97], [1.46, 6.78, 15.06], [4.22, 6.78, 15.06], [5.68, 4.21, 16.43], [5.68, 0.07, 16.43], [2.84, 2.35, 16.43], [2.84, 6.51, 16.43], [2.84, 0.39, 16.43], [2.84, 4.67, 16.43], [1.46, 6.78, 17.81], [4.22, 6.78, 17.81], [4.3, 2.64, 17.9], [1.38, 2.64, 17.9], [2.84, 0.07, 19.28], [2.84, 4.21, 19.28], [5.68, 6.49, 19.28], [5.68, 2.36, 19.28], [0.0, 4.54, 19.28], [5.68, 0.53, 19.28], [4.3, 2.64, 20.66], [1.38, 2.64, 20.66], [1.31, 6.7, 20.86], [4.07, 6.73, 20.61], [0.21, 4.39, 21.92], [0.13, 0.11, 22.12], [2.9, 2.36, 22.13], [2.9, 6.5, 22.15], [2.74, 0.39, 22.07], [2.74, 4.65, 22.08], [1.58, 6.7, 23.65], [4.37, 6.67, 23.3], [3.98, 2.5, 23.91], [1.15, 2.56, 23.35], [2.57, 0.28, 25.22], [3.01, 4.36, 25.22], [5.65, 6.45, 24.88], [0.03, 2.35, 24.72], [5.47, 4.45, 24.96], [-0.02, 0.49, 24.76], [1.26, 2.4, 26.2], [3.96, 6.73, 26.12], [3.54, 6.55, 37.77], [0.57, 6.55, 37.77], [4.9, 0.33, 37.9], [0.65, 0.33, 35.87], [3.45, 0.32, 35.87], [2.05, 6.54, 35.95], [3.48, 6.52, 33.92], [0.62, 6.52, 33.92], [4.9, 0.3, 33.93], [0.63, 0.33, 31.95], [3.47, 0.28, 31.96], [2.05, 6.53, 31.94], [3.52, 6.5, 29.99], [0.6, 6.59, 30.05], [4.87, 0.31, 29.88], [0.97, 7.07, 27.35], [2.81, 0.45, 28.46], [3.14, 6.53, 27.54], [3.54, 2.4, 37.77], [0.57, 2.41, 37.77], [4.9, 4.48, 37.9], [0.65, 4.47, 35.87], [3.45, 4.47, 35.87], [2.05, 2.39, 35.95], [3.48, 2.37, 33.92], [0.62, 2.37, 33.92], [4.9, 4.44, 33.93], [0.69, 4.43, 31.98], [3.48, 4.47, 31.98], [2.04, 2.36, 31.94], [3.54, 2.4, 30.11], [0.65, 2.28, 29.88], [4.95, 4.41, 30.05], [0.53, 4.54, 28.15], [3.33, 4.3, 28.15], [1.82, 2.5, 27.76]], "largest_force_eV_per_A": 0.156}, "notes_on_the_results": {"warnings": ["Pb₂ZrTiO₆'s bare levels, and so the dipole, are those of its partly filled plane, and may be far from a real surface's. So may the line-up, where the crystals hardly bond.", "The joined cell has rearranged, moving an atom of Pt in Pt₂Si by 1.4 Å, and another search could end elsewhere.", "Alone, the slab of Pb₂ZrTiO₆ has rearranged, moving an atom of O by 2.9 Å. Its bare levels are that slab's, and the work is measured against it.", "The method joins the film to the table's slab again only where under 0.5 J/m² of work is left, so this joined cell is the search's own, and may not be the lowest. A lower one would have a higher work, and could have another line-up and dipole.", "The comparison with measurements had each search's own bare slabs and joined cell, so it doesn't test a work that is found this way.", "The comparison with measurements had no search of the whole zone, and took every spin–orbit shift from r²SCAN, so it doesn't test how the edges of Pb₂ZrTiO₆ are found here."]}, "run_times": ["structure search with the learned potential PET-MAD and D3 (106 atoms): 291 s on 16 vCPUs (AMD EPYC).", "r²SCAN+rVV10 potentials and edges of a bulk crystal in our DFT code (10 atoms): 7 s on 16 vCPUs (AMD EPYC).", "HSE06 band edges of a bulk crystal in our DFT code (10 atoms): 39 s on 16 vCPUs (Intel Xeon).", "r²SCAN+rVV10 relaxation of a slab in our DFT code, 3 runs (36 to 106 atoms): 59 to 1,284 s each on 16 vCPUs (AMD EPYC, Intel Xeon).", "r²SCAN+rVV10 single point of a slab in our DFT code, 3 runs (36 to 106 atoms): 83 to 464 s each on 16 vCPUs (Intel Xeon).", "r²SCAN+rVV10 single point of the table's slab in our DFT code (70 atoms): 130 s on 16 vCPUs (Intel Xeon).", "HSE06 band edges of Pb₂ZrTiO₆, at listed points and over the zone, in our DFT code (10 atoms): 21 s on 16 vCPUs (AMD EPYC).", "HSE06 band edges of Pb₂ZrTiO₆ over the zone, without and with spin–orbit coupling, each started from r²SCAN, in our DFT code (10 atoms): 351 s on 16 vCPUs (Intel Xeon)."]}